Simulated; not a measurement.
{"material": "P6₃/mmc WB₂(0001) on P2/c InNbO₄(110)", "family": "metals on semiconductors and insulators", "design": {"substrate": "InNbO4", "film": "WB2", "fit": 1}, "method": "One abrupt interface between two stoichiometric slabs in vacuum, at 0 K, with the film strained to the substrate. Indices are on the axes of each space group's standard setting. Each crystal was relaxed beforehand in r²SCAN+rVV10 in VASP. The learned potential PET-MAD ranked its faces and endings, and with D3 chose the arrangement, and but for magnetic metals and some other magnets set the film's thinning and inner displacements and each slab's far face, which DFT holds as they are. r²SCAN+rVV10 in our DFT code (PAW, 480 eV, dipole correction) relaxed up to 6 Å on each side of the interface, and the same atoms of each slab alone, for up to three pairs of endings. The values are those of the pair with the highest work of separation less the cost of its two cuts, which is the potential's less what the bare slabs gain in DFT. Band edges are those of the unstrained bulk crystals in HSE06, plus any spin–orbit shift from r²SCAN in VASP, lined up by the atoms' potentials in each slab's middle, and followed to the interface along any field there.", "check_against_measurements": {"summary": "The barriers were compared with published measurements on 249 pairs, whatever face was measured and with a pair's two barriers related by its measured gap, and were 0.45 eV off for electrons and 0.53 for holes (root mean square), with the largest misses on wide gaps. Their differences between two substrates under one metal beat predicting none, though for electrons only narrowly without the gaps of over 5 eV, but those between two metals on one substrate didn't: they were 0.44 eV off against 0.38, though 70% of those measured at 0.2 eV or more had the right sign. The works were compared with those of 62 pairs, mostly from liquid drops on ceramics or glass and then raised by 28% (the median by which the solid metals' calculated surface energies exceed their liquids' measured surface tensions), and were 0.76 J/m² too high on average, most of all on nitrides, SiC and diamond, and their differences were worse than predicting none (1.04 against 0.54 J/m²). The dipole is unchecked. Where two metals' barriers were calculated to differ by 0.65 eV or more, the measured difference was typically a third of that, so a ranking of metals is the calculation's, and may not hold in real contacts. The 25 electron barriers that were calculated at 0.6 eV or less, with 1.5 eV or more for holes, were 0.5 eV too low on average. About a fifth of the library was added after this comparison: most of its magnets, ordered alloys and semimetals, every crystal of over 24 atoms, and those with Pr, Nd or a noble gas. Eleven electron barriers with those metals, seven of them Cr's, were then 0.77 eV off, or 0.43 without Cr on BN, which was 2.2 eV too low. Three more were stopped unfinished.", "properties": {"electron barrier": {"bar": "missed, with an error in a change of substrate of 0.63 eV, against a bar of 0.40 and 1.31 for predicting no change", "least_change_taken_as_resolved": "0.65 eV"}, "hole barrier": {"bar": "missed, with an error in a change of substrate of 0.80 eV, against a bar of 0.40 and 1.71 for predicting no change", "least_change_taken_as_resolved": "0.8 eV"}}, "failed": {"a barrier's change between two metals on one substrate": "an error of 0.44 eV, against a bar of 0.40 and 0.38 for predicting no change", "work of separation": "an error in a change of 1.04 J/m², against a bar of 0.45 and 0.54 for predicting no change"}}, "known_limit": "Against measurements of liquid metals on crystals with a gap, this method's works of separation did worse than predicting no change. They are those of ideal, clean faces, and can be many times the measured ones, above all on diamond, SiC and nitrides.", "warnings": ["Nothing tests how far the two crystals would react in time, or whether this interface could be grown. Other faces, endings or oxygen contents can give very different values."], "caution": "Some of these results are doubtful; see the notes after them.", "substrate": {"formula": "InNbO4", "space_group": "P2/c", "lattice_lengths_A": [4.849, 5.783, 5.146], "face": "(110)", "cells_in_the_ending": 1, "outer_planes_before_relaxing": "InNbO₂, O₂ at 0.8 Å, O₂ at 2.0 Å, InNbO₂ at 2.7 Å", "on_the_relaxed_bare_face": "each element's outermost atom lies at a depth of 0.0 Å for O, 0.6 Å for In and 0.7 Å for Nb", "hse06_gap_eV": 4.87, "r2scan_rvv10_gap_without_spin_orbit_coupling_eV": 3.82, "spin_orbit_coupling_included": true, "bare_ionisation_energy_eV": 8.07, "bare_electron_affinity_eV": 3.2}, "film": {"formula": "WB2", "space_group": "P6_3/mmc", "lattice_lengths_A": [3.006, 3.006, 13.93], "face": "(0001)", "cells_in_the_ending": 1, "outer_planes_before_relaxing": "W, B at 1.6 Å, B at 2.2 Å", "on_the_relaxed_bare_face": "each element's outermost atom lies at a depth of 0.0 Å for W and 1.5 Å for B", "note": "The lattice lengths are the unstrained crystal's, and the bare levels the strained film's.", "bare_work_function_eV": 4.89}, "fit": "10 cells of WB₂(0001) on 2 of InNbO₄(110), with [1-100] along [001], in 77.7 Å² and 240 atoms; the film is strained by +0.6% and −1.3% in the plane and +0.3% along its normal", "values": {"electron_barrier_eV": 0.99, "hole_barrier_eV": 3.88, "work_of_separation_J_per_m2": 2.57, "shortest_distance_across_A": 2.04, "interface_dipole_eV": 0.71}, "standard_errors": {}, "definitions": {"electron_barrier_eV": "The substrate's conduction edge less the Fermi level.", "hole_barrier_eV": "The Fermi level less the substrate's valence edge.", "work_of_separation_J_per_m2": "The energy to part the interface into two relaxed slabs, with the film still strained.", "shortest_distance_across_A": "The shortest distance between an atom of the substrate and one of the film.", "interface_dipole_eV": "How far joining raises the film's levels against the substrate's, from where a common vacuum level puts them."}, "search": ["the learned potential PET-MAD, with D3's dispersion, relaxed 32 placings of 2 pairs of endings, and has a work of separation of 2.95 J/m² for this one", "InNbO₄ ends, before relaxing and in one cell of its face, in InNbO₂, O₂ at 0.8 Å, O₂ at 2.0 Å, InNbO₂ at 2.7 Å", "WB₂ ends, before relaxing and in one cell of its face, in W, B at 1.6 Å, B at 2.2 Å"], "other_endings": [], "bonding": "shortest distance across 2.04 Å (W–O, the film's atom first); contacts within 1.17 times their covalent radii and 0.7 Å of both atoms' shortest: W–O 15.4 per nm² at 2.04–2.64 Å, W–Nb 1.3 per nm² at 2.66 Å, W–In 3.9 per nm² at 2.69–2.83 Å", "structure": {"cell_A": [[5.146, 0.0, 0.0], [-0.173, 15.094, 0.0], [0.0, 0.0, 46.08]], "symbols": "O O Nb In O O O O In Nb O O O O Nb In O O O O In Nb O O O O Nb In O O O O In Nb O O O O Nb In O O O O In Nb O O O O Nb In O O O O In Nb O O O O Nb In O O O O In Nb O O O O Nb In O O O O In Nb O O O O Nb In O O O O In Nb O O O O Nb In O O O O In Nb O O O O Nb In O O O O In Nb O O B B W B B W B B W B B W B B W B B W B B W B B W B B W B B W B B W B B W B B W B B W B B W B B W B B W B B W B B W B B W B B W B B W B B W B B W B B W B B W B B W B B W B B W B B W B B W B B W B B W B B W B B W B B W B B W B B W B B W B B W", "substrate_atoms": 120, "positions_from_the_learned_potential_A": [[1.76, 4.56, 7.11], [1.28, 1.05, 7.05], [1.27, 2.82, 7.76], [1.54, 6.58, 7.68], [4.7, 3.19, 8.16], [3.4, 7.21, 8.3], [2.15, 2.55, 9.39], [0.53, 6.24, 9.48], [3.98, 3.42, 10.1], [4.0, 7.19, 10.02], [4.82, 1.37, 10.28], [3.05, 5.29, 10.31], [2.35, 7.55, 11.1], [0.63, 3.93, 11.16], [1.42, 5.63, 11.37], [1.43, 1.82, 11.39], [4.95, 6.62, 11.89], [3.19, 2.85, 12.05], [2.17, 5.52, 13.09], [0.46, 1.75, 13.25], [3.95, 6.56, 13.75], [3.99, 2.77, 13.76], [4.75, 4.48, 13.97], [3.04, 0.85, 14.0], [2.37, 3.1, 14.85], [0.57, 7.02, 14.88], [1.42, 1.18, 15.09], [1.37, 4.94, 15.1], [4.94, 2.2, 15.6], [3.15, 5.98, 15.76], [2.17, 1.09, 16.81], [0.38, 4.87, 16.96], [3.95, 2.12, 17.47], [3.9, 5.88, 17.48], [4.75, 0.05, 17.68], [2.95, 3.97, 17.72], [2.28, 6.21, 18.57], [0.57, 2.59, 18.6], [1.33, 4.3, 18.8], [1.37, 0.51, 18.82], [4.86, 5.31, 19.32], [3.15, 1.55, 19.47], [2.03, 4.13, 20.55], [0.41, 0.43, 20.71], [3.76, 5.25, 21.09], [4.0, 1.43, 21.13], [4.64, 3.2, 21.43], [2.91, 7.2, 21.5], [2.57, 1.83, 22.66], [0.32, 5.86, 22.26], [1.36, 7.33, 22.8], [1.22, 3.58, 22.63], [0.1, 1.08, 23.06], [2.7, 4.99, 23.03], [2.69, 7.33, 24.31], [4.89, 3.8, 24.34], [3.88, 1.77, 24.42], [3.91, 5.55, 24.47], [0.31, 6.65, 24.66], [1.95, 3.57, 25.49], [1.67, 12.1, 7.11], [1.2, 8.6, 7.05], [1.18, 10.36, 7.76], [1.45, 14.13, 7.68], [4.62, 10.74, 8.16], [3.31, 14.76, 8.3], [2.06, 10.1, 9.39], [0.44, 13.78, 9.48], [3.89, 10.97, 10.1], [3.92, 14.73, 10.02], [4.73, 8.91, 10.28], [2.97, 12.83, 10.31], [2.44, 0.0, 11.1], [0.54, 11.48, 11.16], [1.33, 13.18, 11.37], [1.34, 9.37, 11.39], [4.86, 14.16, 11.89], [3.11, 10.39, 12.05], [2.09, 13.07, 13.09], [0.38, 9.3, 13.25], [3.86, 14.1, 13.75], [3.9, 10.31, 13.76], [4.66, 12.02, 13.97], [2.95, 8.4, 14.0], [2.28, 10.64, 14.85], [0.49, 14.57, 14.88], [1.33, 8.73, 15.09], [1.29, 12.49, 15.1], [4.86, 9.74, 15.6], [3.06, 13.52, 15.76], [2.09, 8.64, 16.81], [0.29, 12.42, 16.96], [3.86, 9.67, 17.47], [3.82, 13.43, 17.48], [4.66, 7.59, 17.68], [2.86, 11.52, 17.72], [2.2, 13.76, 18.57], [0.49, 10.14, 18.6], [1.24, 11.85, 18.8], [1.29, 8.06, 18.82], [4.77, 12.86, 19.32], [3.06, 9.09, 19.47], [1.94, 11.61, 20.51], [0.38, 8.09, 20.73], [3.65, 12.81, 21.02], [3.91, 9.0, 21.12], [4.52, 10.81, 21.52], [2.74, 14.79, 21.4], [2.5, 9.36, 22.59], [4.94, 13.52, 22.67], [1.26, 14.8, 22.7], [1.12, 11.0, 22.72], [0.06, 8.77, 23.06], [2.31, 12.73, 22.71], [2.11, 14.57, 24.4], [0.0, 11.7, 24.58], [3.72, 9.28, 24.45], [3.55, 12.81, 24.26], [4.48, 14.17, 25.47], [2.53, 11.18, 24.63], [3.56, 6.56, 39.02], [1.84, 6.56, 39.03], [2.72, 5.05, 37.44], [1.86, 6.55, 35.85], [2.72, 5.05, 35.21], [1.86, 6.55, 33.64], [3.57, 6.55, 32.04], [2.73, 5.04, 32.04], [1.86, 6.56, 30.48], [2.74, 5.06, 28.93], [1.86, 6.55, 28.25], [2.7, 5.01, 26.77], [3.6, 3.54, 39.02], [1.88, 3.54, 39.03], [2.76, 2.03, 37.44], [1.89, 3.54, 35.85], [2.76, 2.03, 35.21], [1.89, 3.54, 33.64], [3.6, 3.54, 32.04], [2.77, 2.02, 32.04], [1.88, 3.53, 30.47], [2.75, 2.03, 28.91], [1.84, 3.53, 28.28], [2.65, 2.09, 26.77], [1.01, 5.05, 39.02], [4.43, 5.05, 39.03], [0.16, 3.54, 37.44], [4.45, 5.04, 35.85], [0.17, 3.54, 35.21], [4.45, 5.05, 33.64], [1.01, 5.05, 32.04], [0.18, 3.53, 32.04], [4.45, 5.04, 30.46], [0.14, 3.55, 28.87], [4.47, 5.06, 28.21], [0.2, 3.59, 26.62], [3.63, 0.52, 39.02], [1.91, 0.53, 39.03], [2.62, 14.11, 37.44], [1.92, 0.52, 35.85], [2.62, 14.11, 35.21], [1.92, 0.52, 33.64], [3.64, 0.52, 32.04], [2.63, 14.1, 32.04], [1.92, 0.51, 30.46], [2.62, 14.1, 28.85], [1.91, 0.52, 28.23], [2.62, 14.17, 26.63], [1.04, 2.03, 39.02], [4.47, 2.03, 39.03], [0.2, 0.52, 37.44], [4.48, 2.03, 35.85], [0.2, 0.52, 35.21], [4.48, 2.03, 33.64], [1.05, 2.03, 32.04], [0.21, 0.51, 32.04], [4.48, 2.03, 30.45], [0.19, 0.53, 28.87], [4.47, 2.05, 28.18], [0.24, 0.54, 26.73], [3.49, 12.6, 39.02], [1.77, 12.6, 39.03], [2.65, 11.09, 37.44], [1.79, 12.59, 35.85], [2.65, 11.09, 35.21], [1.79, 12.59, 33.64], [3.5, 12.59, 32.04], [2.66, 11.08, 32.04], [1.78, 12.59, 30.44], [2.67, 11.09, 28.88], [1.8, 12.6, 28.16], [2.56, 11.09, 26.66], [0.9, 14.11, 39.02], [4.33, 14.11, 39.03], [0.06, 12.6, 37.44], [4.34, 14.1, 35.85], [0.06, 12.6, 35.21], [4.34, 14.1, 33.64], [0.91, 14.1, 32.04], [0.07, 12.59, 32.04], [4.34, 14.1, 30.44], [0.06, 12.59, 28.85], [4.33, 14.09, 28.2], [0.1, 12.56, 26.66], [3.53, 9.58, 39.02], [1.81, 9.58, 39.03], [2.69, 8.07, 37.44], [1.82, 9.57, 35.85], [2.69, 8.07, 35.21], [1.82, 9.57, 33.64], [3.54, 9.57, 32.04], [2.7, 8.06, 32.04], [1.83, 9.57, 30.45], [2.71, 8.06, 28.87], [1.88, 9.55, 28.2], [2.67, 7.93, 26.68], [0.94, 11.09, 39.02], [4.37, 11.09, 39.03], [0.1, 9.58, 37.44], [4.38, 11.08, 35.85], [0.1, 9.58, 35.21], [4.38, 11.08, 33.64], [0.95, 11.08, 32.04], [0.11, 9.57, 32.04], [4.38, 11.08, 30.44], [0.1, 9.57, 28.87], [4.35, 11.08, 28.17], [0.17, 9.59, 26.75], [0.97, 8.07, 39.02], [4.4, 8.07, 39.03], [0.13, 6.56, 37.44], [4.41, 8.06, 35.85], [0.13, 6.56, 35.21], [4.41, 8.06, 33.64], [0.98, 8.06, 32.04], [0.14, 6.55, 32.04], [4.41, 8.06, 30.46], [0.14, 6.56, 28.91], [4.43, 8.05, 28.2], [0.2, 6.59, 26.71]], "relaxed_positions_A": [[1.76, 4.56, 7.11], [1.28, 1.05, 7.05], [1.27, 2.82, 7.76], [1.54, 6.58, 7.68], [4.7, 3.19, 8.16], [3.4, 7.21, 8.3], [2.15, 2.55, 9.39], [0.53, 6.24, 9.48], [3.98, 3.42, 10.1], [4.0, 7.19, 10.02], [4.82, 1.37, 10.28], [3.05, 5.29, 10.31], [2.35, 7.55, 11.1], [0.63, 3.93, 11.16], [1.42, 5.63, 11.37], [1.43, 1.82, 11.39], [4.95, 6.62, 11.89], [3.19, 2.85, 12.05], [2.17, 5.52, 13.09], [0.46, 1.75, 13.25], [3.95, 6.56, 13.75], [3.99, 2.77, 13.76], [4.75, 4.48, 13.97], [3.04, 0.85, 14.0], [2.37, 3.1, 14.85], [0.57, 7.02, 14.88], [1.42, 1.18, 15.09], [1.37, 4.94, 15.1], [4.94, 2.2, 15.6], [3.15, 5.98, 15.76], [2.17, 1.09, 16.81], [0.38, 4.87, 16.96], [3.95, 2.12, 17.47], [3.9, 5.88, 17.48], [4.75, 0.05, 17.68], [2.95, 3.97, 17.72], [2.28, 6.21, 18.57], [0.57, 2.59, 18.6], [1.33, 4.3, 18.8], [1.37, 0.51, 18.82], [4.86, 5.31, 19.32], [3.15, 1.55, 19.47], [2.04, 4.15, 20.52], [0.4, 0.4, 20.69], [3.78, 5.24, 21.14], [3.99, 1.43, 21.14], [4.67, 3.19, 21.39], [2.93, 7.19, 21.49], [2.59, 1.82, 22.61], [0.37, 5.83, 22.27], [1.37, 7.33, 22.83], [1.21, 3.57, 22.68], [0.12, 1.11, 23.04], [2.76, 4.91, 23.05], [2.76, 7.29, 24.23], [4.92, 3.76, 24.32], [3.88, 1.76, 24.44], [3.94, 5.53, 24.51], [0.36, 6.61, 24.68], [1.94, 3.53, 25.61], [1.67, 12.1, 7.11], [1.2, 8.6, 7.05], [1.18, 10.36, 7.76], [1.45, 14.13, 7.68], [4.62, 10.74, 8.16], [3.31, 14.76, 8.3], [2.06, 10.1, 9.39], [0.44, 13.78, 9.48], [3.89, 10.97, 10.1], [3.92, 14.73, 10.02], [4.73, 8.91, 10.28], [2.97, 12.83, 10.31], [2.44, 0.0, 11.1], [0.54, 11.48, 11.16], [1.33, 13.18, 11.37], [1.34, 9.37, 11.39], [4.86, 14.16, 11.89], [3.11, 10.39, 12.05], [2.09, 13.07, 13.09], [0.38, 9.3, 13.25], [3.86, 14.1, 13.75], [3.9, 10.31, 13.76], [4.66, 12.02, 13.97], [2.95, 8.4, 14.0], [2.28, 10.64, 14.85], [0.49, 14.57, 14.88], [1.33, 8.73, 15.09], [1.29, 12.49, 15.1], [4.86, 9.74, 15.6], [3.06, 13.52, 15.76], [2.09, 8.64, 16.81], [0.29, 12.42, 16.96], [3.86, 9.67, 17.47], [3.82, 13.43, 17.48], [4.66, 7.59, 17.68], [2.86, 11.52, 17.72], [2.2, 13.76, 18.57], [0.49, 10.14, 18.6], [1.24, 11.85, 18.8], [1.29, 8.06, 18.82], [4.77, 12.86, 19.32], [3.06, 9.09, 19.47], [1.97, 11.63, 20.47], [0.38, 8.08, 20.74], [3.68, 12.79, 21.07], [3.9, 8.98, 21.13], [4.55, 10.8, 21.51], [2.73, 14.76, 21.37], [2.53, 9.35, 22.59], [4.94, 13.55, 22.7], [1.26, 14.81, 22.68], [1.1, 10.95, 22.81], [0.1, 8.79, 23.1], [2.33, 12.67, 22.73], [2.19, 14.61, 24.31], [-0.06, 11.71, 24.55], [3.73, 9.25, 24.52], [3.48, 12.78, 24.34], [4.46, 14.14, 25.56], [2.5, 11.13, 24.66], [3.58, 6.53, 39.12], [1.87, 6.54, 39.14], [2.74, 5.02, 37.55], [1.88, 6.53, 35.96], [2.74, 5.02, 35.31], [1.88, 6.53, 33.75], [3.59, 6.53, 32.15], [2.76, 5.02, 32.15], [1.89, 6.52, 30.57], [2.77, 5.03, 28.98], [1.88, 6.51, 28.34], [2.76, 4.96, 26.82], [3.62, 3.51, 39.12], [1.9, 3.52, 39.14], [2.78, 2.0, 37.55], [1.91, 3.51, 35.96], [2.78, 2.01, 35.31], [1.91, 3.51, 33.75], [3.63, 3.51, 32.15], [2.79, 2.0, 32.15], [1.91, 3.51, 30.54], [2.77, 2.0, 28.97], [1.87, 3.5, 28.36], [2.68, 2.03, 26.84], [1.03, 5.02, 39.12], [4.46, 5.03, 39.14], [0.19, 3.51, 37.55], [4.47, 5.02, 35.96], [0.19, 3.52, 35.31], [4.47, 5.02, 33.75], [1.04, 5.02, 32.15], [0.2, 3.51, 32.15], [4.47, 5.02, 30.55], [0.16, 3.52, 28.93], [4.49, 5.03, 28.29], [0.2, 3.54, 26.71], [3.65, 0.5, 39.12], [1.94, 0.5, 39.14], [2.64, 14.08, 37.55], [1.95, 0.49, 35.96], [2.64, 14.08, 35.31], [1.95, 0.49, 33.75], [3.66, 0.49, 32.15], [2.65, 14.07, 32.15], [1.95, 0.48, 30.56], [2.63, 14.07, 28.91], [1.92, 0.5, 28.32], [2.63, 14.16, 26.74], [1.06, 2.01, 39.12], [4.49, 2.01, 39.14], [0.22, 0.49, 37.55], [4.5, 2.0, 35.96], [0.22, 0.5, 35.31], [4.5, 2.0, 33.75], [1.07, 2.0, 32.15], [0.23, 0.49, 32.15], [4.49, 2.01, 30.56], [0.21, 0.51, 28.94], [4.48, 2.01, 28.27], [0.24, 0.49, 26.83], [3.51, 12.57, 39.12], [1.8, 12.57, 39.14], [2.67, 11.06, 37.55], [1.81, 12.56, 35.96], [2.67, 11.06, 35.31], [1.81, 12.56, 33.75], [3.52, 12.56, 32.15], [2.69, 11.05, 32.15], [1.8, 12.57, 30.54], [2.67, 11.07, 28.93], [1.8, 12.57, 28.25], [2.55, 11.04, 26.75], [0.92, 14.08, 39.12], [4.35, 14.08, 39.14], [0.08, 12.57, 37.55], [4.36, 14.07, 35.96], [0.08, 12.57, 35.31], [4.36, 14.07, 33.75], [0.93, 14.07, 32.15], [0.1, 12.56, 32.15], [4.35, 14.07, 30.52], [0.07, 12.57, 28.91], [4.34, 14.06, 28.3], [0.09, 12.53, 26.74], [3.55, 9.55, 39.12], [1.83, 9.55, 39.14], [2.71, 8.04, 37.55], [1.84, 9.55, 35.96], [2.71, 8.04, 35.31], [1.84, 9.55, 33.75], [3.56, 9.55, 32.15], [2.72, 8.03, 32.15], [1.85, 9.55, 30.55], [2.73, 8.03, 28.92], [1.88, 9.53, 28.32], [2.71, 7.95, 26.78], [0.96, 11.06, 39.12], [4.39, 11.06, 39.14], [0.12, 9.55, 37.55], [4.4, 11.05, 35.96], [0.12, 9.55, 35.31], [4.4, 11.06, 33.75], [0.97, 11.06, 32.15], [0.13, 9.54, 32.15], [4.4, 11.07, 30.53], [0.12, 9.55, 28.94], [4.36, 11.06, 28.27], [0.16, 9.58, 26.85], [0.99, 8.04, 39.12], [4.42, 8.04, 39.14], [0.15, 6.53, 37.55], [4.43, 8.04, 35.96], [0.15, 6.53, 35.31], [4.43, 8.04, 33.75], [1.0, 8.04, 32.15], [0.16, 6.53, 32.15], [4.44, 8.04, 30.56], [0.17, 6.53, 28.95], [4.45, 8.02, 28.3], [0.26, 6.58, 26.77]], "largest_force_eV_per_A": 0.077}, "notes_on_the_results": {"warnings": ["The joined cell has rearranged, moving an atom of O in InNbO₄ by 1.4 Å, and another search could end elsewhere.", "The crystals have begun to react or mix, and the values include that. These atoms have lost at least half of their shortest bonds to their own crystal, and are bonded to the other: 1 O of InNbO₄ (from In to W)."]}, "run_times": ["structure search with the learned potential PET-MAD and D3 (240 atoms): 579 s on 16 vCPUs (Intel Xeon).", "r²SCAN+rVV10 potentials and edges of a bulk crystal in our DFT code (12 atoms): 7 s on 16 vCPUs (AMD EPYC).", "HSE06 band edges of a bulk crystal in our DFT code (12 atoms): 10 s on 16 vCPUs (AMD EPYC).", "r²SCAN+rVV10 relaxation of a slab in our DFT code, 3 runs (120 to 240 atoms): 126 to 1,118 s each on 16 vCPUs (AMD EPYC).", "r²SCAN+rVV10 single point of a slab in our DFT code, 3 runs (120 to 240 atoms): 112 to 399 s each on 16 vCPUs (AMD EPYC)."]}